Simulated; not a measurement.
{"series": "Adsorption of ammonia and the methylamines on bare monoclinic HfO₂(-111), beyond DFT", "what_changes": "the number of methyl groups", "about": "These values are gathered from the members' own records, and the series may have further members that aren't given here. A pair of members is compared in the methods that have both. The methods disagree on it if two put it in opposite orders, each by more than any stated margin, and it's otherwise too close to tell if one is within that margin. Signs are counted likewise. A percentage is null where the mean size is within the margin. Agreement between methods doesn't show that they're right.", "quantities": [{"quantity": "adsorption energy, in eV", "methods_and_checks": ["Plane-wave PAW DFT, with one adsorbate in a periodic slab's cell. A learned potential proposed the poses, r²SCAN+rVV10 relaxed the best, and the other functionals took its lowest structure, which they relaxed again on metals and left as it was elsewhere, so another form may be lower in them. Each value is for the lowest structure found in which the adsorbate stays whole, counted from the clean slab and the free adsorbate, and is negative for binding. A member that reacted in every start, or in effect in its lowest structure, is missing. Reactions weren't searched for and no barrier was calculated, so a member with no remark on a lower product may be only metastable too. Members can also differ in their cell, as each one's coverage shows, and unlike surfaces in their slab's thickness and in how fully they're ended. The methods beyond DFT are single points on r²SCAN+rVV10's structures. The RPA takes the whole slab and PBEsol's orbitals, and rSE adds renormalised single excitations. A CCSD(T)-corrected value is RPA+rSE's on the slab, or failing that r²SCAN+rVV10's, plus CCSD(T)'s difference from it on a capped cluster."], "members": [{"member": "NH3", "note": "0.8 per nm²; N bonded to the surface's Hf at 2.35 Å, hydrogen-bonded; in RPA+rSE its class is unchecked against measurements", "RPA+rSE": -1.43, "RPA": -1.33, "r²SCAN+rVV10": -1.43, "rev-vdW-DF2": -1.29, "RPBE-D3": -1.21, "HSE06-D3": -1.39, "ωB97M-V": -1.44}, {"member": "MeNH2", "note": "0.8 per nm²; N bonded to the surface's Hf at 2.34 Å, hydrogen-bonded; in RPA+rSE its class is unchecked against measurements", "RPA+rSE": -1.61, "RPA": -1.47, "r²SCAN+rVV10": -1.61, "rev-vdW-DF2": -1.44, "RPBE-D3": -1.39, "HSE06-D3": -1.59, "ωB97M-V": -1.63}, {"member": "HNMe2", "note": "0.8 per nm²; N bonded to the surface's Hf at 2.37 Å; in RPA+rSE its class is unchecked against measurements", "RPA+rSE": -1.72, "RPA": -1.56, "r²SCAN+rVV10": -1.68, "rev-vdW-DF2": -1.5, "RPBE-D3": -1.46, "HSE06-D3": -1.67, "ωB97M-V": -1.74}], "agreement": {"margin": 0.05, "all methods": {"on_each_member's_sign": {"agree": 3, "disagree": 0}, "on_each_pair's_order": {"agree": 3, "disagree": 0}}, "RPA against RPA+rSE": {"on_each_member's_sign": {"agree": 3, "disagree": 0}, "on_each_pair's_order": {"agree": 3, "disagree": 0}, "mean_difference": 0.133, "mean_absolute_difference_as_percent_of_the_mean_size": 8.4, "mean_absolute_difference_in_changes_between_members_as_percent_of_their_mean_size": 20.7}, "r²SCAN+rVV10 against RPA+rSE": {"on_each_member's_sign": {"agree": 3, "disagree": 0}, "on_each_pair's_order": {"agree": 3, "disagree": 0}, "mean_difference": 0.0133, "mean_absolute_difference_as_percent_of_the_mean_size": 0.8, "mean_absolute_difference_in_changes_between_members_as_percent_of_their_mean_size": 13.8}, "rev-vdW-DF2 against RPA+rSE": {"on_each_member's_sign": {"agree": 3, "disagree": 0}, "on_each_pair's_order": {"agree": 3, "disagree": 0}, "mean_difference": 0.177, "mean_absolute_difference_as_percent_of_the_mean_size": 11.1, "mean_absolute_difference_in_changes_between_members_as_percent_of_their_mean_size": 27.6}, "RPBE-D3 against RPA+rSE": {"on_each_member's_sign": {"agree": 3, "disagree": 0}, "on_each_pair's_order": {"agree": 3, "disagree": 0}, "mean_difference": 0.233, "mean_absolute_difference_as_percent_of_the_mean_size": 14.7, "mean_absolute_difference_in_changes_between_members_as_percent_of_their_mean_size": 13.8}, "HSE06-D3 against RPA+rSE": {"on_each_member's_sign": {"agree": 3, "disagree": 0}, "on_each_pair's_order": {"agree": 3, "disagree": 0}, "mean_difference": 0.0367, "mean_absolute_difference_as_percent_of_the_mean_size": 2.3, "mean_absolute_difference_in_changes_between_members_as_percent_of_their_mean_size": 10.3}, "ωB97M-V against RPA+rSE": {"on_each_member's_sign": {"agree": 3, "disagree": 0}, "on_each_pair's_order": {"agree": 3, "disagree": 0}, "mean_difference": -0.0167, "mean_absolute_difference_as_percent_of_the_mean_size": 1.1, "mean_absolute_difference_in_changes_between_members_as_percent_of_their_mean_size": 3.4}}}]}